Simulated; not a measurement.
{"property": "nucleation of a metal on a surface: a small cluster, flat against heaped", "metal": "Ag", "atoms": 6, "substrate": "bare ZrN(100)", "series": ["Ag clusters on bare ZrN(100), by the number of atoms", "Clusters of 6 atoms on bare ZrN(100), by the metal", "Clusters of 6 Ag atoms, by the substrate"], "slab": "The slab was cut from the bulk crystal, with 4 atomic layers. The lowest 2 are held at the bulk's places. Its cell has 104 atoms. ", "method": "Plane-wave PAW DFT, with a dipole correction, a 3×3 k-mesh and 0.15 eV of Gaussian smearing, from which the energies are extrapolated to none. r²SCAN+rVV10 (cutoff 510 eV) chose the structures. RPBE (510 eV) and PBEsol (510 eV) relaxed those again wherever they give a value, with no wider search. All are on r²SCAN+rVV10's lattice. In the DFT code each final energy had a search for lower electronic states with collinear spins, which doesn't try every magnetic order. There is no spin–orbit, zero-point or thermal term, and no vibrations were calculated. The free atom is in each method's lowest state, which needn't be the real atom's.", "search": "The learned potentials PET-MAD-S v1.6.0 and PET-OMat-S v1.0.0 (with D3) and a third one relaxed 510 random, grown and altered starts, and any that split or came within 4.3 Å of its periodic image was dropped. r²SCAN+rVV10 at 450 eV on a 2×2 k-mesh shifted off Γ began to relax 22 of their low structures, and went on with 7, of which 4 had the full settings. A potential also chose some of the relaxations' steps, but every structure here ends on DFT's own forces (at most 0.06 eV/Å, or 0.08 in the other relaxed methods).", "definitions": "A cluster is heaped if an atom sits on top of others, or stands over 1.2 Å above one and clearly further from the slab, so an upright one counts. Any other is called flat, and can be tilted, puckered or even three-dimensional. Either may be a saddle. One under which a bond of the slab has parted counts apart, as reacted. Reactions, alloying and defects weren't searched for. But for their difference, the energies are of the lower of flat and heaped, and a positive binding is a gain.", "known_errors": "This method missed our own marks against measurements. In r²SCAN+rVV10, dimers' binding on metals had a median error of 47% (0.09 eV; always guessing the measured median gives 34%), too strong in 6 of 14, with the right sign in 10 of 11 changes over 0.1 eV. Lone atoms' binding, nearly all on metals, had a median error of 26% (0.53 eV; always guessing the measured median gives 15%), too strong in 21 of 26, with the right sign in 48 of 62 changes over 0.1 eV. Whether the flat cluster of six is the lower gave the observed wetting in 50 of 59 pairs, and wrongly said 'wets' in 9 and 'does not wet' in 0, while guessing that metals alone are wetted gets 50. No nitride, silica or passivated face was among these. A search of twice the effort from another seed, on 25 random pairs of this sort, ended over 0.1 eV lower for 8 of 129 structures and as much higher for 1 (by at most 1.2 eV, or 11% of that one's binding against free atoms). It found 6 forms that the first hadn't, and missed 3. With a denser mesh (and a metal one layer thicker) or a wider sheet, the binding per atom of 12 clusters of four against free atoms moved by at most 0.09 eV (2%). Heaped less flat moved by at most 0.11 eV (10% of its mean size), but for one case whose new search missed the lowest heap, by 2.0 eV.", "doubts": ["Some of these results are doubtful; see the notes after them."], "energies_eV": {"heaped less flat, for the whole cluster (positive if flat is lower)": {"r²SCAN+rVV10": 0.44, "PBEsol": 0.29}, "binding per atom, against lone adatoms": {"r²SCAN+rVV10": 0.4, "RPBE": 0.16, "PBEsol": 0.46}, "binding of the last atom, against a lone adatom": {"r²SCAN+rVV10": 0.67, "RPBE": 0.34, "PBEsol": 0.8}, "energy per atom over the bulk metal": {"r²SCAN+rVV10": 0.65, "RPBE": 0.38, "PBEsol": 0.69}, "binding per atom, against free atoms": {"r²SCAN+rVV10": 2.52, "RPBE": 1.63, "PBEsol": 2.4}, "binding against two clusters, of 4 and 2 atoms": {"r²SCAN+rVV10": 0.95, "RPBE": 0.58, "PBEsol": 1.06}, "binding against two clusters, of 3 and 3 atoms": {"r²SCAN+rVV10": 1.19, "RPBE": 0.96, "PBEsol": 1.5}}, "agreement_on_the_sign": {"heaped less flat, for the whole cluster (positive if flat is lower)": "all 2 methods agree", "binding per atom, against lone adatoms": "all 3 methods agree"}, "changes_of_form": ["In RPBE the heaped cluster became flat."], "structures_in_r²SCAN+rVV10": {"surface_cell_ang": [[11.67, 0.0], [0.0, 11.67]], "flat": {"shape": "planar", "raised_atoms": 0, "distances_between_neighbours_ang": [2.72, 2.73, 2.73, 2.74, 2.75, 2.77, 2.78, 2.79, 2.92], "each_atom's_nearest_in_the_slab_ang": ["Zr 3.01, N 3.03, Zr 3.12, N 3.27", "Zr 2.93, N 3.01", "Zr 2.94, N 2.96", "N 2.89, Zr 3.04, Zr 3.07", "Zr 3.00, N 3.08, Zr 3.14, N 3.25", "N 2.90, Zr 3.05, Zr 3.06"], "heights_over_the_clean_slab's_highest_atom_but_H_ang": [2.58, 2.64, 2.62, 2.53, 2.59, 2.53], "largest_move_of_a_slab_atom_but_H_ang": 0.15, "bader_charge_e": -1.64, "atoms'_Hirshfeld_moments_muB": [0.0, 0.0, 0.0, 0.0, 0.0, 0.0], "moment_of_the_cell_muB": 0.0, "work_function_eV": 3.68, "binding_within_the_cluster_lifted_off_and_frozen_eV": 8.31, "binding_of_that_frozen_cluster_to_the_slab_eV": 6.82, "distance_to_its_periodic_image_ang": 6.5, "atoms_from_its_middle_ang": ["Ag 2.26 0.64 0.00", "Ag -0.37 1.42 0.06", "Ag 0.37 -1.40 0.03", "Ag 3.02 -2.02 -0.05", "Ag -2.25 -0.64 0.01", "Ag -3.04 2.00 -0.05"], "nearest_slab_atoms_ang": ["N 4.03 -2.72 -2.66", "N -4.09 2.69 -2.66", "Zr 0.88 1.34 -2.59", "Zr -0.94 -1.37 -2.59", "N 1.30 -0.90 -2.73", "N -1.36 0.87 -2.73", "N 3.14 1.81 -2.66", "Zr 3.57 -0.47 -2.61", "Zr -1.81 3.13 -2.60", "Zr -3.62 0.43 -2.61", "Zr 1.75 -3.16 -2.60", "N -3.19 -1.85 -2.66"]}, "heaped": {"shape": "three-dimensional", "raised_atoms": 1, "distances_between_neighbours_ang": [2.69, 2.69, 2.71, 2.72, 2.76, 2.81, 2.82, 2.83, 2.85, 2.86], "each_atom's_nearest_in_the_slab_ang": ["Zr 3.73", "N 2.59, Zr 2.96", "N 2.38", "N 2.57", "N 2.38", "Zr 2.91"], "heights_over_the_clean_slab's_highest_atom_but_H_ang": [3.66, 2.36, 2.23, 2.35, 2.23, 2.88], "largest_move_of_a_slab_atom_but_H_ang": 0.16, "bader_charge_e": -1.43, "atoms'_Hirshfeld_moments_muB": [0.0, 0.0, 0.0, 0.0, 0.0, 0.0], "moment_of_the_cell_muB": 0.0, "work_function_eV": 3.77, "binding_within_the_cluster_lifted_off_and_frozen_eV": 9.2, "binding_of_that_frozen_cluster_to_the_slab_eV": 5.48, "distance_to_its_periodic_image_ang": 7.2, "atoms_from_its_middle_ang": ["Ag -0.13 0.09 1.04", "Ag 1.86 1.40 -0.26", "Ag -0.86 2.24 -0.39", "Ag -0.55 -2.25 -0.27", "Ag -2.40 -0.10 -0.39", "Ag 2.08 -1.38 0.26"], "nearest_slab_atoms_ang": ["N -2.78 -0.13 -2.74", "N -0.95 2.61 -2.74", "N -0.02 -1.88 -2.76", "N 1.72 0.74 -2.76", "Zr 2.21 -1.48 -2.65", "Zr 1.32 3.06 -2.64", "Zr -2.32 -2.41 -2.64", "Zr -0.47 0.30 -2.67", "Zr 0.40 -4.16 -2.67", "Zr 3.99 1.23 -2.67", "Zr -3.22 2.14 -2.65"]}}, "lone_adatom": {"binding_against_the_free_atom_eV": {"r²SCAN+rVV10": 2.12, "RPBE": 1.47, "PBEsol": 1.94}, "in_r²SCAN+rVV10": {"each_atom's_nearest_in_the_slab_ang": ["Zr 3.01, Zr 3.01, N 3.10, N 3.13"], "heights_over_the_clean_slab's_highest_atom_but_H_ang": [2.51], "largest_move_of_a_slab_atom_but_H_ang": 0.13, "bader_charge_e": -0.6, "atoms'_Hirshfeld_moments_muB": [0.0], "moment_of_the_cell_muB": 0.0, "work_function_eV": 2.9}}, "free_atom's_unpaired_electrons": {"r²SCAN+rVV10": 1.0, "RPBE": 1.0, "PBEsol": 1.0}, "bulk_metal_cohesive_energy_eV": {"r²SCAN+rVV10": 3.17, "RPBE": 2.02, "PBEsol": 3.09}, "clean_slab_in_r²SCAN+rVV10": {"work_function_eV": 2.29}, "other_runs": "Those of the lone adatom, the clean slab and the other references are in this pair's record of two atoms, and each smaller cluster's in its own.", "notes_on_the_results": {"doubts": ["With 4, 5 and 6 Ag a learned potential gave a lower structure that came too near its periodic image, such as an endless chain, so a larger cell may hold a lower and longer shape.", "The program questioned the state or energy of the heaped cluster of 5 in r²SCAN+rVV10 (density_in_vacuum) and the heaped cluster of 5 in RPBE (density_in_vacuum)."]}, "run_times": ["relaxations with a learned potential, and not DFT, 5 runs (110 atoms): 1 to 28 s each on one shared H100.", "search for a cluster's structures on the learned potential PET-MAD-S v1.6.0 (110 atoms): 565 s on 8 vCPUs (AMD EPYC).", "search for a cluster's structures on the learned potential PET-OMat-S v1.0.0 (110 atoms): 404 s on 8 vCPUs (AMD EPYC).", "r²SCAN+rVV10 points of a first look at a cluster, in the DFT code, 8 runs (110 atoms): 81 to 96 s each on 8 vCPUs (AMD EPYC).", "r²SCAN+rVV10 points of a first look at a cluster (first steps chosen on PET-OMat-S v1.0.0, corrected to them), in the DFT code, 7 runs (110 atoms): 92 to 132 s each on 8 vCPUs (AMD EPYC).", "r²SCAN+rVV10 points of a first look at a cluster (first steps chosen on PET-MAD-S v1.6.0, corrected to them), in the DFT code, 7 runs (110 atoms): 96 to 131 s each on 8 vCPUs (AMD EPYC).", "r²SCAN+rVV10 points that relax a cluster (first steps chosen on PET-OMat-S v1.0.0, corrected to them), in the DFT code, 3 runs (110 atoms): 135 to 433 s each on 8 vCPUs (AMD EPYC).", "r²SCAN+rVV10 points that relax a cluster (first steps chosen on PET-MAD-S v1.6.0, corrected to them), in the DFT code (110 atoms): 165 s on 8 vCPUs (AMD EPYC).", "r²SCAN+rVV10 points that relax a cluster, with the search for lower states (first steps chosen on PET-OMat-S v1.0.0, corrected to them), in the DFT code, 4 runs (110 atoms): 461 to 910 s each on 32 vCPUs (AMD EPYC).", "RPBE points that relax a cluster, with the search for lower states (first steps chosen on PET-OMat-S v1.0.0, corrected to them), in the DFT code, 2 runs (110 atoms): 688 to 899 s each on 32 vCPUs (AMD EPYC 9755).", "PBEsol points that relax a cluster, with the search for lower states (first steps chosen on PET-OMat-S v1.0.0, corrected to them), in the DFT code, 2 runs (110 atoms): 275 to 447 s each on 32 vCPUs (AMD EPYC, AMD EPYC 9755).", "r²SCAN+rVV10 single points of a cluster lifted off its slab, with the search for lower states, in the DFT code, 2 runs (6 atoms): 31 to 93 s each on 8 vCPUs (AMD EPYC)."]}